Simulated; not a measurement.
{"formula": "Bi2AuF12", "space_group": "P-1", "property": "orbital make-up of the electronic states", "method": {"name": "r²SCAN+rVV10, with Löwdin's projections of the states", "program": "our DFT code", "known_error": "In our tests on 61 crystals, our DFT code and VASP agreed within 0.05 eV on a centre and 1 point on a share nine times in ten, but another choice of orbitals often changes a share by 10 to 60% of itself, and typically moves a centre by 0.1 eV, or by 0.3 for an early metal's d and 0.7 for a metal's p."}, "notes": ["Our DFT code projects the states on free atoms' orbitals, made orthogonal by Löwdin's method, and our own script averages over energy, so counts and shares are approximate.", "A shell's centre is the mean energy of the middle 80% of its filled states, over all its element's atoms, and its marks are the means around their 10% and 90% points. Its count includes its share of the bonds, so a formally empty shell has one too.", "What a shell has below the lowest energy that is counted, as in the 2s bands of N, O and F, is left out, so its count can be short.", "Energies are from the valence-band top, and states are counted down to −12 eV, or −17 for Bi 6s. A shell may have gaps between its marks, so its centre is a mean and needn't be a level. Weight in a distant band can pull a mark far out, and the centre too.", "The shares of the highest filled and the lowest empty state are means over any states that are degenerate with them. Those within 0.3 eV can differ, since a flatter band nearby can outweigh that state.", "The rest of the states lies in shells that aren't named, such as most elements' outer s, or in no orbital, as between the atoms. Most metals' empty p shells aren't projected on, so their neighbours' counts and shares take in part of that weight.", "These states are calculated without spin–orbit coupling, which would split Au 5d and Bi 6p.", "The remaining notes are on the crystal's structure and ground state.", "Without a U, the gap in r²SCAN+rVV10 of a compound with moments on an open d shell can be several times too narrow.", "With spin–orbit coupling a gap in r²SCAN+rVV10 is usually too narrow, so it needn't be nearer the real one than the gap without.", "r²SCAN+rVV10 can choose the wrong magnetic order, or give one to a crystal that really has none."], "caution": "The crystal's structure or ground state is in some doubt; see the notes after the results.", "structure": {"cell": {"a": 5.03, "b": 5.35, "c": 8.632, "alpha": 79.04, "beta": 90.68, "gamma": 72.26}, "sites": [["Bi", "2i", 0.2401, 0.5388, 0.7165], ["Au", "1a", 0, 0, 0], ["F", "2i", 0.1764, 0.3076, 0.933], ["F", "2i", 0.1412, 0.2727, 0.6159], ["F", "2i", 0.1502, 0.2304, 0.2805], ["F", "2i", 0.3148, 0.7701, 0.875], ["F", "2i", 0.3471, 0.7597, 0.5339], ["F", "2i", 0.3637, 0.6853, 0.2197]], "relaxed_in": "r²SCAN+rVV10", "starting_structure": "a guess, made by putting other elements into another crystal's structure, and relaxing or resizing it with learned potentials"}, "values": {"filled_shells": {"Bi 6s": {"electrons_per_atom": 1.0, "centre_eV": -9.62, "lower_mark_eV": -9.7, "upper_mark_eV": -8.1}, "Bi 6p": {"electrons_per_atom": 0.8, "centre_eV": -4.98, "lower_mark_eV": -6.1, "upper_mark_eV": -3.1}, "Au 5d": {"electrons_per_atom": 9.1, "centre_eV": -2.12, "lower_mark_eV": -5.4, "upper_mark_eV": -0.5}, "F 2p": {"electrons_per_atom": 5.5, "centre_eV": -3.31, "lower_mark_eV": -5.6, "upper_mark_eV": -2.1}}, "shares_within_0.3_eV_of_the_valence_band_top_percent": {"Au 5d": 52, "F 2p": 43, "Bi 6s": 2, "Bi 6p": 1, "the rest": 3}, "shares_within_0.3_eV_of_the_conduction_band_bottom_percent": {"F 2p": 41, "Au 5d": 35, "Bi 6s": 18, "Bi 6p": 1, "the rest": 6}, "shares_of_the_highest_filled_state_percent": {"Au 5d": 52, "F 2p": 42, "Bi 6s": 1, "Bi 6p": 1, "the rest": 3}, "shares_of_the_lowest_empty_state_percent": {"F 2p": 47, "Bi 6s": 34, "Au 5d": 4, "the rest": 15}}, "ground_state": {"method": "r²SCAN+rVV10", "program": "our DFT code", "energy_above_hull_meV_per_atom": 78, "magnetic_order": "antiferromagnetic"}, "notes_on_the_results": {"notes": ["The remaining notes are on the crystal's structure and ground state.", "The ground state's band edges weren't searched for again with spin–orbit coupling, so its gap with that may be too wide."]}, "run_times": {"this_property": ["Our DFT code, r²SCAN+rVV10 single point with density of states (30 atoms, 80 k-points, 441-point k-mesh for the density of states, spin-polarised): 2.1 min on 16 vCPUs (AMD EPYC)."]}}